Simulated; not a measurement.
{"formula": "Fr2PdAs2", "space_group": "Cmcm", "property": "relaxed structure and formation energy", "method": {"name": "r²SCAN+rVV10", "program": "dft", "known_error": "On compounds with a large volume per atom in our tests, it missed measured formation enthalpies by 0.06 eV per atom and volumes by 1.7% on average."}, "notes": ["The values with spin–orbit coupling rest on a further run, with no atom moved. All the others leave it out.", "The hull is built from a list of measured and predicted phases of these elements, in the same method. Most of those were relaxed by a learned potential and then loosely by DFT, which in a few left the potential's cell as it was.", "A label such as Fr1 counts that element's sites, in the structure's order.", "Our list of phases has no other structure of this formula, so none was compared.", "Nearly all the compounds of Fr from which the hull is built are copies of like elements' compounds, so a missing competing phase is likelier than usual.", "Francium has no stable isotope, so this crystal is radioactive."], "caution": "Some of these results are doubtful; see the notes after them.", "values": {"formation_energy_eV_per_atom": -0.604, "energy_above_hull_meV_per_atom": 0, "band_gap_eV": 0.99, "gap_is_direct": false, "least_direct_gap_eV": 1.16, "density_g_per_cm3": 6.73, "volume_Å3_per_atom": 34.66, "magnetic_order": "none", "formation_energy_with_spin_orbit_eV_per_atom": -0.608, "band_gap_with_spin_orbit_eV": 0.99, "least_direct_gap_with_spin_orbit_eV": 1.14, "dimensions_of_bonding": 3, "is_polar": false, "nearest_neighbours_Å": {"As–As": 2.4, "Pd–As": 2.51, "Fr–Pd": 3.55, "Fr–As": 3.73}, "neighbours": {"Fr1": "2 Pd at 3.55 Å, 6 As (2 at 3.74 and 4 at 3.80 Å) and 4 Fr (2 at 4.01 and 2 at 4.41 Å)", "Fr2": "6 As (2 at 3.73 and 4 at 3.99 Å), 6 Fr (2 at 4.01, 2 at 4.20 and 2 at 4.41 Å) and 4 Pd at 4.15 Å", "Pd": "4 As at 2.51 Å, 2 Pd at 3.20 Å and 2 Fr at 3.55 Å", "As": "1 As at 2.40 Å, 2 Pd at 2.51 Å and 6 Fr at 3.73 to 3.99 Å"}, "lowest_mixture_of_other_formulas": [{"formula": "Fr5As4", "space_group": "C2/m", "share_of_atoms": 0.45, "formation_energy_eV_per_atom": -0.545, "structure_is_by_analogy": true}, {"formula": "FrPdAs", "space_group": "P2_1/c", "share_of_atoms": 0.3, "formation_energy_eV_per_atom": -0.502, "structure_is_by_analogy": true}, {"formula": "FrPd2As2", "space_group": "C2/m", "share_of_atoms": 0.25, "formation_energy_eV_per_atom": -0.525, "structure_is_by_analogy": true}], "energy_above_that_mixture_meV_per_atom": -77}, "structure": {"cell": {"a": 7.156, "b": 15.13, "c": 6.403}, "sites": [["Fr", "4c", 0, 0.2096, 0.25], ["Fr", "4c", 0, 0.5899, 0.25], ["Pd", "4a", 0, 0, 0], ["As", "8g", 0.1678, 0.9002, 0.25]], "relaxed_in": "r²SCAN+rVV10", "before_relaxation": {"source": "a guess, made by putting other elements into another crystal's structure, with its cell estimated from like compounds, by learned potentials and a fit to DFT's volumes", "space_group": "Cmcm", "cell": {"a": 7.211, "b": 15.439, "c": 6.455}, "sites": [["Fr", "4c", 0, 0.2099, 0.25], ["Fr", "4c", 0, 0.5852, 0.25], ["Pd", "4a", 0, 0, 0], ["As", "8g", 0.169, 0.8988, 0.25]]}}, "notes_on_the_results": {"notes": ["DFT reaches this structure both by itself and after a learned potential has taken the relaxation's first steps. No distortion of lower symmetry was looked for, except any that an order of spins or orbitals brings, so the crystal may be unstable against one.", "Through its 4 As, Pd shares edges with 2 Pd. That count leaves out Fr.", "The formation energy is relative to bcc Fr (a calculated form, as the solid has never been made), fcc Pd (ferromagnetic in r²SCAN+rVV10, unlike the real metal; the moments lower that metal by about 10 meV per Pd atom) and grey As.", "The relaxed crystal is itself among the listed phases, one built by analogy with a form of Cs₂PdAs₂.", "No moments survive from a start with parallel spins.", "The band gap is indirect, from the zone-boundary point k = (0, 0, 0.5) to a point near k = (0.59, 0.04, 0.28). The least direct gap lies at Γ. Here k is in the reciprocal axes of the conventional cell.", "At its size, the gap in r²SCAN+rVV10 is typically 20 to 40% too narrow, by our tests, and can be under half the real one."]}, "run_times": {"relaxation_and_ground_state": ["The learned potential PET-MAD, first guess at the structure, which DFT may not use (10 atoms): 11 s on 4 vCPUs (AMD EPYC).", "r²SCAN+rVV10 single point, 4 runs (10 atoms): from 41 s (16 k-points) to 79 s (36 k-points, spin-polarised) on 4 vCPUs (Intel Xeon), summing to 4.5 min.", "r²SCAN+rVV10 relaxation, 3 runs (10 atoms, 36 k-points): from 2.4 min (4 steps) to 5.8 min (11 steps) on 4 vCPUs (Intel Xeon), summing to 11 min.", "r²SCAN+rVV10 single point with band energies (10 atoms, 36 k-points, bands at 52 k-points): 20 s on 16 vCPUs (Intel Xeon).", "r²SCAN+rVV10 single point with band energies, 2 runs (10 atoms, 36 k-points): 62 s (bands at 22 k-points) and 64 s (bands at 37 k-points) on 4 vCPUs (Intel Xeon).", "r²SCAN+rVV10+SOC single point with band energies (10 atoms, 16 k-points, bands at 12 k-points): 87 s on 16 vCPUs (Intel Xeon).", "Together these used 1.7 vCPU-hours."]}}